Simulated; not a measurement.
{"solid": "TiB2", "about": "A crystal that was tested as a rival to conductors in their atomic layer deposition. It may be unstable, or no solid at these temperatures. It was relaxed from a database's structure, with no shaking. No other forms were searched, so this needn't be the lowest or the usual one.", "method": "Plane-wave PAW DFT, with no Hubbard U or spin–orbit coupling. rev-vdW-DF2 made the structures, and the other functionals are single points on those. Each energy had a search for lower electronic states, and is extrapolated to no smearing. optB88-vdW is close kin to rev-vdW-DF2, so their agreement shows little, and RPBE has no dispersion, which leaves layered and molecular crystals strained or unbound. Every functional's thermal terms come from rev-vdW-DF2's harmonic phonons (by phonopy), at a fixed volume, with no electronic, magnetic or configurational entropy. Melting, sublimation and other changes of phase are ignored.", "lab_check": "This sort of solid hasn't been checked against measurements here.", "formation_in_eV_an_atom": {"from": "solid Ti and α-boron", "static_energy": {"rev-vdW-DF2": -1.088, "r²SCAN+rVV10": -1.14, "optB88-vdW": -1.057, "RPBE": -1.038}, "agreement_on_that": "The methods agree on the sign, and range over 0.10 eV an atom, or 9% of their mean.", "enthalpy_at_298_K": {"rev-vdW-DF2": -1.089, "r²SCAN+rVV10": -1.141, "optB88-vdW": -1.058, "RPBE": -1.039}, "free_energy_at_200_°C": {"rev-vdW-DF2": -1.067, "r²SCAN+rVV10": -1.119, "optB88-vdW": -1.035, "RPBE": -1.017}, "free_energy_at_300_°C": {"rev-vdW-DF2": -1.063, "r²SCAN+rVV10": -1.114, "optB88-vdW": -1.031, "RPBE": -1.012}, "free_energy_at_400_°C": {"rev-vdW-DF2": -1.058, "r²SCAN+rVV10": -1.109, "optB88-vdW": -1.026, "RPBE": -1.007}}, "in_rev-vdW-DF2": {"space_group": "P6/mmm (191)", "volume_in_Å³_an_atom": 8.49, "shortest_distances_in_Å": {"B–B": 1.746, "B–Ti": 2.374, "Ti–Ti": 3.025}, "structure": {"cell": {"a_Å": 3.025, "b_Å": 3.025, "c_Å": 3.216, "alpha": 90.0, "beta": 90.0, "gamma": 120.0}, "fractional_positions": "Ti 0.0000 0.0000 0.0000; B 0.3333 0.6667 0.5000; B 0.6667 0.3333 0.5000"}, "phonons": {"atoms_in_the_supercell": 48, "highest_in_cm⁻¹_with_no_LO–TO_splitting": 896, "zero_point_energy_in_eV_an_atom": 0.102, "entropy_at_298_K_in_J/K_a_mole_of_formula_units": 28.1}}, "run_times": ["rev-vdW-DF2 relaxation of a crystal (3 atoms): 5 s on 16 vCPUs (AMD EPYC).", "rev-vdW-DF2 single point, with a search for lower electronic states (3 atoms): 6 s on 16 vCPUs (AMD EPYC).", "r²SCAN+rVV10 single point, with a search for lower electronic states (3 atoms): 11 s on 16 vCPUs (AMD EPYC).", "optB88-vdW single point, with a search for lower electronic states (3 atoms): 7 s on 16 vCPUs (AMD EPYC).", "RPBE single point, with a search for lower electronic states (3 atoms): 7 s on 16 vCPUs (AMD EPYC).", "rev-vdW-DF2 forces for phonopy's finite displacements, in the DFT code (48 atoms): 33 s on 16 vCPUs (AMD EPYC)."]}